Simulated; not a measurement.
{"property": "how strain changes a point defect's energies", "host": "zinc-blende BAs", "formula": "BAs", "defect": "Be on a site of B", "symbol": "Be_B", "method": "Plane-wave PAW DFT, in a supercell of 256 sites with one k-point away from Γ, Gaussian smearing of 0.01 eV and no symmetry, at 0 K and without vibrations, dispersion or spin–orbit coupling. Each charge starts from its own lowest site, structure and spin, which a search of many sites, rebonded shapes and random moves had found in r²SCAN and HSE06, without strain and with an older build. HSE06 relaxed the atoms to 0.005 eV/Å without strain, and to 0.01 at each strain of the series. DD-r²SCAN and r²SCAN each moved the atoms again, without strain. Each method has its own lattice and elastic constants, and its cutoff's middle is 390 eV in HSE06, 450 eV in DD-r²SCAN and 450 eV in r²SCAN. DD-r²SCAN is a dielectric-dependent global hybrid on r²SCAN, whose 10.7% of exact exchange is the inverse of r²SCAN's optical permittivity. G₀W₀ gives only the slope of the host's gap, on r²SCAN's orbitals and lattice and among 6×6×6 k-points. Each relaxed cell was searched for lower electronic states. A strained one starts from the unstrained structure and magnetic order, so another form may come lower under strain. Dipoles come from the stress less the perfect supercell's, averaged over the defect's own symmetry. Charged formation energies have Kumagai and Oba's correction, with r²SCAN's static permittivity and its slope in the strain. Their dipoles take the band edge's own slope, in place of the program's estimated offset.", "known_error": "Against measurements, and as a share of their mean size, HSE06 missed the volumes of 12 dopants in Si, Ge, GaAs and diamond by 20% on average, the pressure shifts of 16 levels in Si, Ge, GaAs and InP by 19%, and the traceless dipoles of 6 defects in Si and diamond by 26%, with every clear sign right. Most of those levels' shifts are largely the band's own. No other host was checked, and so no oxide or nitride.", "definitions": "Strain and stress are positive in tension. The conventional cell's a lies along x and its b in the plane of x and y, and tensors are listed as xx, yy, zz, yz, xz and xy. The elastic dipole is minus the formation energy's slope in the strain, with the atoms' chemical potentials fixed. The relaxation volume is that energy's slope in the pressure, where 1 Å³ is 6.24 meV/GPa. It's the crystal's change of volume at a fixed number of sites. An atom's listed neighbours are only its nearest, and may leave out bonds that are over about a tenth longer. A charged defect's values depend on where its electrons go, and have the Fermi level tied to the valence band's top unless they name the conduction band. Where a strain splits either edge, dipoles and slopes take its mean, while the series takes the highest valence state and the lowest conduction one. Under biaxial strain the crystal is a film on the named plane with a free face, and under uniaxial stress a bar along the named direction with free sides, both by linear elasticity.", "notes": [], "host_crystal": {"space_group": "F-43m", "a_b_c_Å": {"HSE06": [4.771, 4.771, 4.771], "DD-r²SCAN": [4.773, 4.773, 4.773], "r²SCAN": [4.785, 4.785, 4.785]}, "volume_per_atom_Å3": {"HSE06": 13.58, "DD-r²SCAN": 13.6, "r²SCAN": 13.69}, "bulk_modulus_GPa": {"HSE06": 146, "DD-r²SCAN": 145, "r²SCAN": 140}, "elastic_constants_in_HSE06_GPa": {"C11": 296, "C12": 71, "C44": 160}, "band_gap_eV": {"HSE06": 1.82, "DD-r²SCAN": 1.87, "r²SCAN": 1.38}, "gap_under_pressure_meV_per_GPa": {"HSE06": -6.7, "DD-r²SCAN": -6.5, "r²SCAN": -7.0, "G₀W₀": -5.5}, "dipole_to_add_per_unit_charge_for_the_conduction_band_in_HSE06_eV": [-1.0, -1.0, -1.0, 0.0, 0.0, 0.0]}, "states": [{"charge": -1, "net_spin_μB": 0, "structure_in_HSE06": {"point_group_within_0.04_Å": "-43m", "in_words": "One Be has 4 As at 2.13 Å, and lies on a site of B, which in the perfect crystal has 4 neighbours at a mean 2.07 Å.", "nearest_atoms_Å": ["Be 0.00 0.00 0.00", "As -1.23 1.23 -1.23", "As 1.23 -1.23 -1.23", "As 1.23 1.23 1.23", "As -1.23 -1.23 1.23"]}, "Bader_charges_and_volumes_in_HSE06": "Be +1.53 e and 2.2 Å³; the perfect host's As -0.20 e and 18.5 Å³; the perfect host's B +0.20 e and 8.7 Å³", "elastic_dipole_eV": {"HSE06": [4.9, 4.9, 4.9, 0.0, 0.0, 0.0], "DD-r²SCAN": [4.9, 4.9, 4.9, 0.0, 0.0, 0.0], "r²SCAN": [4.8, 4.8, 4.8, 0.0, 0.0, 0.0]}, "relaxation_volume_Å3": {"HSE06": 5.4, "DD-r²SCAN": 5.4, "r²SCAN": 5.4}, "relaxation_volume_with_the_Fermi_level_at_the_conduction_band_Å3": {"HSE06": 6.4, "DD-r²SCAN": 6.5, "r²SCAN": 6.5}, "slopes_of_the_formation_energy": {"meV_per_%_of_biaxial_strain": {"(0 0 1)": {"HSE06": -74, "DD-r²SCAN": -76, "r²SCAN": -73}}, "meV_per_%_of_strain_under_uniaxial_stress": {"[1 1 0]": {"HSE06": -37, "DD-r²SCAN": -37, "r²SCAN": -36}}}}], "agreement_of_the_methods": "Each of the defect's volumes and slopes has 3 methods. Of the 4 that aren't close to zero, they agree on every sign, and their range is a median 2% of the largest size.", "series_in_HSE06": {"hydrostatic_pressure": {"volume_change_%": [-1.5, 0.0, 1.5], "pressure_GPa": [2.26, 0.0, -2.11], "band_gap_eV": [1.804, 1.819, 1.834], "charge_-1": {"change_in_formation_energy_meV": [73, 0, -74], "mean_distance_from_Be_to_its_4_nearest_As_Å": [2.117, 2.129, 2.141]}}, "biaxial_strain_on_(0 0 1)": {"strain_%": [-2.0, -1.0, 0.0, 1.0, 2.0], "stress_GPa": [-7.17, -3.45, 0.0, 3.2, 6.18], "volume_change_per_unit_strain": 1.52, "band_gap_eV": [1.547, 1.685, 1.819, 1.603, 1.396], "rise_of_the_valence_top_beyond_its_mean_slope_meV": [111, 53, 0, 99, 195], "what_spin–orbit_coupling_would_add_to_that_rise_meV": [-2, -1, 0, -33, -47], "charge_-1": {"change_in_formation_energy_meV": [34, 20, 0, -175, -348], "mean_distance_from_Be_to_its_4_nearest_As_Å": [2.105, 2.117, 2.129, 2.141, 2.154]}}, "uniaxial_stress_along_[1 1 0]": {"strain_%": [-1.0, 0.0, 1.0], "stress_GPa": [-3.36, 0.0, 3.17], "volume_change_per_unit_strain": 0.75, "band_gap_eV": [1.709, 1.819, 1.705], "rise_of_the_valence_top_beyond_its_mean_slope_meV": [70, 0, 48], "what_spin–orbit_coupling_would_add_to_that_rise_meV": [-26, 0, -14], "charge_-1": {"change_in_formation_energy_meV": [-35, 0, -85], "mean_distance_from_Be_to_its_4_nearest_As_Å": [2.123, 2.129, 2.135]}}}, "run_times": ["HSE06 relaxation and search for lower states of the perfect supercell, in the DFT code (256 atoms): 41 s on one H200.", "HSE06 relaxation and search for lower states, in the DFT code (256 atoms): 48 s on one H100.", "HSE06 relaxations and searches for lower states under strain of the perfect supercell, in the DFT code, 3 runs (256 atoms): 79 to 138 s each on one H200.", "HSE06 relaxations and searches for lower states under strain, in the DFT code (256 atoms): 328 s on one H100.", "DD-r²SCAN relaxation and search for lower states of the perfect supercell, in the DFT code (256 atoms): 54 s on one H200.", "DD-r²SCAN relaxation and search for lower states, in the DFT code (256 atoms): 82 s on one H100.", "r²SCAN relaxation and search for lower states of the perfect supercell, in the DFT code (256 atoms): 276 s on 16 vCPUs (AMD EPYC).", "r²SCAN relaxation and search for lower states, in the DFT code (256 atoms): 379 s on 16 vCPUs (AMD EPYC 9755)."]}